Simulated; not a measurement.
{"formula": "Ag3Mg2SbO6", "space_group": "P3_112", "property": "band gap", "method": {"name": "HSE06, without phonons or spin–orbit coupling, but for the values that name the coupling", "program": "dft", "known_error": "In our tests on 80 compounds of Cu or Ag, HSE06 missed the measured gap by 0.35 eV on average, and was usually too narrow."}, "notes": ["The change that spin–orbit coupling makes to the gap is from HSE06 made self-consistent with it."], "values": {"band_gap_eV": 2.35, "gap_type": "direct", "valence_top_at": "Γ", "conduction_bottom_at": "Γ", "least_direct_gap_eV": 2.35, "band_gap_with_spin_orbit_eV": 2.34, "least_direct_gap_with_spin_orbit_eV": 2.34}, "structure": {"cell": {"a": 5.356, "c": 18.71}, "sites": [["Ag", "3a", 0.107, 0.893, "1/3"], ["Ag", "3a", 0.4441, 0.5559, "1/3"], ["Ag", "3a", 0.7813, 0.2187, "1/3"], ["Mg", "3b", 0.4451, 0.5549, "5/6"], ["Mg", "3b", 0.7784, 0.2216, "5/6"], ["Sb", "3b", 0.1118, 0.8882, "5/6"], ["O", "6c", 0.0957, 0.2079, 0.5549], ["O", "6c", 0.1118, 0.5424, 0.1117], ["O", "6c", 0.4314, 0.2074, 0.8883]], "relaxed_in": "r²SCAN", "starting_structure": "a guess, made by putting other elements into another crystal's structure, and relaxing or resizing it with learned potentials"}, "ground_state": {"method": "r²SCAN", "program": "dft", "energy_above_hull_meV_per_atom": 0, "band_gap_eV": 1.45, "band_gap_with_spin_orbit_eV": 1.44, "magnetic_order": "none"}, "run_times": {"this_property": ["HSE06 single point with band energies (36 atoms, 48 k-points, bands at 3 k-points): 1.9 min on 32 vCPUs (AMD EPYC).", "HSE06 single point with band energies (36 atoms, 9 k-points, bands at 1 k-point): 58 s on 16 vCPUs (AMD EPYC).", "HSE06+SOC single point with band energies (36 atoms, 9 k-points, bands at 1 k-point): 14 min on 8 vCPUs (AMD EPYC).", "Together these used 3.2 vCPU-hours."]}}